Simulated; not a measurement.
{"material": "P6₃/mmc MoSe₂(0001) on F-43m InAs(111)A", "family": "junctions of semiconductors and insulators", "design": {"substrate": "InAs", "film": "MoSe2", "fit": 1}, "method": "One abrupt interface between two stoichiometric slabs in vacuum, at 0 K, with the film strained to the substrate. Indices are on the axes of each space group's standard setting. Each crystal was relaxed beforehand in r²SCAN+rVV10 in VASP. The learned potential PET-MAD ranked its faces and endings, and with D3 chose the arrangement, and but for magnetic metals and some other magnets set the film's thinning and inner displacements and each slab's far face, which DFT holds as they are. r²SCAN+rVV10 in our DFT code (PAW, 480 eV, dipole correction) relaxed up to 6 Å on each side of the interface, and the same atoms of each slab alone, for up to three pairs of endings. The values are those of the pair with the highest work of separation less the cost of its two cuts, which is the potential's less what the bare slabs gain in DFT. Band edges are those of the unstrained bulk crystals in HSE06, plus any spin–orbit shift from r²SCAN in VASP, lined up by the atoms' potentials in each slab's middle, and followed to the interface along any field there.", "check_against_measurements": {"summary": "The valence offsets were compared with published measurements on 103 pairs, whatever face was measured, and the conduction offsets on 40, many of them derived from measured gaps. They were 0.91 and 0.93 eV off (root mean square). Half of the valence offsets were within 0.38 eV, but 19 missed by over 1 eV, and the worst by 3.9 eV. Sorted afterwards, those with a face that is said to be made neutral by a partly filled plane, or with a warning of a field, did no better than predicting no change, and those with a gap of over 6 eV were about 1.2 eV off. The work and the dipole are unchecked. About a fifth of the library was added after this comparison: most of its magnets, ordered alloys and semimetals, every crystal of over 24 atoms, and those with Pr, Nd or a noble gas.", "properties": {"valence offset": {"bar": "missed, with a mean error in a change of 0.92 eV, against a bar of 0.35 and 1.76 for predicting no change", "least_change_taken_as_resolved": "0.95 eV"}, "conduction offset": {"bar": "missed, with a mean error in a change of 0.70 eV, against a bar of 0.35 and 1.42 for predicting no change", "least_change_taken_as_resolved": "0.95 eV"}}}, "known_limit": "Our DFT code often warns that a k-mesh, which is shifted off Γ, lacks the crystal's symmetry. For 107 bulk crystals with that warning, the HSE06 gaps were within 0.1 eV of VASP's. Its effect on the slabs is untested.", "warnings": ["Nothing tests how far the two crystals would react in time, or whether this interface could be grown. Other faces, endings or oxygen contents can give very different values."], "caution": "Some of these results are doubtful; see the notes after them.", "substrate": {"formula": "InAs", "space_group": "F-43m", "lattice_lengths_A": [6.088, 6.088, 6.088], "face": "(111)A", "cells_in_the_ending": 4, "outer_planes_before_relaxing": "In₃, As₄ at 0.9 Å", "on_the_relaxed_bare_face": "each element's outermost atom lies at a depth of 0.0 Å for In and 0.1 Å for As", "hse06_gap_eV": 0.29, "r2scan_rvv10_gap_without_spin_orbit_coupling_eV": 0.12, "spin_orbit_coupling_included": true, "bare_ionisation_energy_eV": 4.5, "bare_electron_affinity_eV": 4.21}, "film": {"formula": "MoSe2", "space_group": "P6_3/mmc", "lattice_lengths_A": [3.31, 3.31, 13.126], "face": "(0001)", "cells_in_the_ending": 1, "outer_planes_before_relaxing": "Se, Mo at 1.7 Å", "on_the_relaxed_bare_face": "each element's outermost atom lies at a depth of 0.0 Å for Se and 1.7 Å for Mo", "note": "The lattice lengths are the unstrained crystal's, and the bare levels the strained film's.", "hse06_gap_eV": 1.4, "r2scan_rvv10_gap_without_spin_orbit_coupling_eV": 1.0, "spin_orbit_coupling_included": true, "bare_ionisation_energy_eV": 5.32, "bare_electron_affinity_eV": 3.92}, "fit": "7 cells of MoSe₂(0001) on 4 of InAs(111)A, with [1-540] along [10-1], in 64.2 Å² and 140 atoms; the film is strained by −1.7% and −1.7% in the plane and +1.2% along its normal", "values": {"valence_offset_eV": -0.84, "conduction_offset_eV": 0.27, "work_of_separation_J_per_m2": 0.36, "shortest_distance_across_A": 3.27, "interface_dipole_eV": -0.02, "alignment": "straddling (type I), with the lower conduction edge in InAs and the higher valence edge in InAs"}, "standard_errors": {}, "definitions": {"valence_offset_eV": "The film's valence edge less the substrate's.", "conduction_offset_eV": "The film's conduction edge less the substrate's.", "work_of_separation_J_per_m2": "The energy to part the interface into two relaxed slabs, with the film still strained.", "shortest_distance_across_A": "The shortest distance between an atom of the substrate and one of the film.", "interface_dipole_eV": "How far joining raises the film's levels against the substrate's, from where a common vacuum level puts them."}, "search": ["the learned potential PET-MAD, with D3's dispersion, relaxed 32 placings of 2 pairs of endings, and has a work of separation of 0.42 J/m² for this one", "InAs(111)A is made neutral by a partly filled outer plane, and ends, before relaxing and in 4 cells of its face, in In₃, As₄ at 0.9 Å", "MoSe₂ ends, before relaxing and in one cell of its face, in Se, Mo at 1.7 Å"], "other_endings": ["in the same DFT with InAs ending in As, In₄ at 2.6 Å, which ranks 0.37 J/m² behind: valence offset −0.24 eV, conduction offset +0.87 eV, dipole −0.14 eV and work of separation 0.14 J/m², with a bare ionisation energy of 5.23 eV for InAs and Se–As nearest across (its joined cell's furthest atom, of As, moved 2.83 Å; less sure, for a rearranged joined cell and a rearranged bare slab)"], "bonding": "shortest distance across 3.27 Å (Se–In, the film's atom first); contacts within 1.17 times their covalent radii and 0.7 Å of both atoms' shortest: none", "structure": {"cell_A": [[8.609, 0.0, 0.0], [-4.305, 7.456, 0.0], [0.0, 0.0, 64.0]], "symbols": "In As As As As In In In In As As As As In In In In As As As As In In In In As As As As In In In In As As As As In In In In As As As As In In In In As As As As In In In Se Mo Se Se Mo Se Se Mo Se Se Mo Se Se Mo Se Se Mo Se Se Mo Se Se Mo Se Se Mo Se Se Mo Se Se Mo Se Se Mo Se Se Mo Se Se Mo Se Se Mo Se Se Mo Se Se Mo Se Se Mo Se Se Mo Se Se Mo Se Se Mo Se Se Mo Se Se Mo Se Se Mo Se Se Mo Se Se Mo Se Se Mo Se Se Mo Se", "substrate_atoms": 56, "positions_from_the_learned_potential_A": [[0.0, 7.45, 7.38], [2.04, 6.27, 8.88], [4.3, 2.35, 8.89], [-2.03, 6.27, 8.89], [-0.0, 2.48, 8.41], [0.0, 0.14, 9.58], [-2.02, 3.65, 9.58], [0.01, 7.45, 10.23], [2.02, 3.65, 9.59], [4.31, 7.45, 12.28], [6.46, 3.73, 12.28], [4.3, 0.0, 12.72], [2.16, 3.73, 12.28], [2.15, 1.24, 13.24], [-0.0, 4.97, 13.24], [6.46, 1.24, 13.24], [4.3, 4.97, 13.24], [2.15, 1.24, 15.88], [-0.0, 4.97, 15.88], [6.46, 1.24, 15.88], [4.3, 4.97, 15.88], [4.3, 2.49, 16.76], [2.15, 6.21, 16.76], [0.0, 2.49, 16.76], [-2.15, 6.21, 16.76], [4.3, 2.49, 19.39], [2.15, 6.21, 19.39], [0.0, 2.49, 19.39], [-2.15, 6.21, 19.39], [-2.15, 3.73, 20.27], [4.3, 7.46, 20.27], [2.15, 3.73, 20.27], [-0.0, 7.46, 20.27], [-2.15, 3.73, 22.91], [4.3, 7.46, 22.91], [2.15, 3.73, 22.91], [-0.0, 7.46, 22.91], [0.0, 4.97, 23.79], [2.15, 1.24, 23.79], [4.3, 4.97, 23.79], [6.46, 1.24, 23.79], [-0.01, 4.95, 26.43], [2.15, 1.22, 26.41], [4.31, 4.96, 26.41], [6.46, 1.21, 26.41], [2.16, 6.19, 27.33], [4.31, 2.47, 27.24], [-2.17, 6.2, 27.34], [0.0, 2.45, 27.33], [2.44, 6.33, 29.98], [4.31, 2.46, 29.9], [-2.43, 6.34, 29.99], [0.01, 2.1, 29.97], [-1.97, 3.78, 30.14], [0.01, 7.24, 30.14], [1.99, 3.78, 30.18], [1.26, 5.9, 56.62], [1.88, 4.12, 54.95], [1.26, 5.9, 53.28], [1.87, 4.12, 50.0], [1.26, 5.9, 48.32], [1.87, 4.12, 46.65], [1.25, 5.89, 43.36], [1.87, 4.12, 41.68], [1.25, 5.89, 40.0], [1.86, 4.14, 36.74], [1.26, 5.92, 35.07], [1.87, 4.13, 33.39], [3.11, 0.57, 56.62], [-0.58, 6.25, 54.95], [3.11, 0.57, 53.28], [-0.59, 6.25, 50.0], [3.1, 0.57, 48.32], [-0.59, 6.25, 46.65], [3.1, 0.57, 43.36], [-0.59, 6.25, 41.68], [3.1, 0.57, 40.0], [-0.59, 6.27, 36.74], [3.09, 0.59, 35.08], [-0.59, 6.28, 33.4], [-1.81, 4.83, 56.62], [-1.2, 3.06, 54.95], [-1.81, 4.83, 53.28], [-1.2, 3.06, 50.0], [-1.82, 4.83, 48.32], [-1.2, 3.06, 46.65], [-1.82, 4.83, 43.36], [-1.21, 3.05, 41.68], [-1.82, 4.83, 40.0], [-1.21, 3.08, 36.74], [-1.83, 4.86, 35.07], [-1.23, 3.08, 33.41], [0.65, 2.7, 56.62], [1.26, 0.93, 54.95], [0.65, 2.7, 53.28], [1.26, 0.93, 50.0], [0.64, 2.7, 48.32], [1.26, 0.93, 46.65], [0.64, 2.7, 43.36], [1.25, 0.92, 41.68], [0.64, 2.7, 40.0], [1.24, 0.95, 36.74], [0.63, 2.72, 35.06], [1.25, 0.94, 33.39], [4.34, 6.96, 56.62], [4.95, 5.19, 54.95], [4.34, 6.96, 53.28], [4.95, 5.19, 50.0], [4.33, 6.96, 48.32], [4.95, 5.19, 46.65], [4.33, 6.96, 43.36], [4.94, 5.18, 41.68], [4.33, 6.96, 40.0], [4.94, 5.21, 36.74], [4.33, 6.98, 35.07], [4.93, 5.2, 33.39], [3.72, 3.77, 56.62], [4.34, 1.99, 54.95], [3.72, 3.77, 53.28], [4.33, 1.99, 50.0], [3.72, 3.77, 48.32], [4.33, 1.99, 46.65], [3.71, 3.76, 43.36], [4.33, 1.99, 41.68], [3.71, 3.76, 40.0], [4.32, 2.01, 36.75], [3.71, 3.79, 35.07], [4.32, 2.0, 33.42], [6.18, 1.64, 56.62], [2.49, 7.32, 54.95], [6.18, 1.64, 53.28], [2.49, 7.32, 50.0], [6.18, 1.64, 48.32], [2.49, 7.32, 46.65], [6.17, 1.63, 43.36], [2.48, 7.31, 41.68], [6.17, 1.63, 40.0], [2.48, 7.33, 36.74], [6.17, 1.66, 35.08], [2.48, 7.35, 33.41]], "relaxed_positions_A": [[0.0, 7.45, 7.38], [2.04, 6.27, 8.88], [4.3, 2.35, 8.89], [-2.03, 6.27, 8.89], [-0.0, 2.48, 8.41], [0.0, 0.14, 9.58], [-2.02, 3.65, 9.58], [0.01, 7.45, 10.23], [2.02, 3.65, 9.59], [4.31, 7.45, 12.28], [6.46, 3.73, 12.28], [4.3, 0.0, 12.72], [2.16, 3.73, 12.28], [2.15, 1.24, 13.24], [0.0, 4.97, 13.24], [6.46, 1.24, 13.24], [4.3, 4.97, 13.24], [2.15, 1.24, 15.88], [0.0, 4.97, 15.88], [6.46, 1.24, 15.88], [4.3, 4.97, 15.88], [4.3, 2.49, 16.76], [2.15, 6.21, 16.76], [0.0, 2.49, 16.76], [-2.15, 6.21, 16.76], [4.3, 2.49, 19.39], [2.15, 6.21, 19.39], [0.0, 2.49, 19.39], [-2.15, 6.21, 19.39], [-2.15, 3.73, 20.27], [4.3, 7.46, 20.27], [2.15, 3.73, 20.27], [0.0, 7.46, 20.27], [-2.15, 3.73, 22.91], [4.3, 7.46, 22.91], [2.15, 3.73, 22.91], [0.0, 7.46, 22.91], [0.0, 4.97, 23.79], [2.15, 1.24, 23.79], [4.3, 4.97, 23.79], [6.46, 1.24, 23.79], [-0.02, 4.96, 26.44], [2.15, 1.23, 26.41], [4.29, 4.97, 26.41], [6.47, 1.22, 26.41], [2.15, 6.2, 27.34], [4.31, 2.48, 27.26], [-2.18, 6.21, 27.35], [0.01, 2.45, 27.33], [2.44, 6.34, 29.99], [4.32, 2.46, 29.94], [-2.48, 6.37, 30.02], [0.02, 2.12, 29.99], [-1.97, 3.81, 30.13], [-0.01, 7.23, 30.12], [1.99, 3.79, 30.15], [1.26, 5.92, 56.62], [1.87, 4.14, 54.95], [1.26, 5.92, 53.28], [1.87, 4.14, 50.0], [1.26, 5.92, 48.32], [1.87, 4.14, 46.64], [1.25, 5.91, 43.36], [1.86, 4.14, 41.68], [1.25, 5.91, 40.0], [1.86, 4.14, 36.75], [1.26, 5.92, 35.08], [1.87, 4.14, 33.4], [3.11, 0.59, 56.62], [-0.59, 6.27, 54.95], [3.1, 0.59, 53.28], [-0.59, 6.27, 50.0], [3.1, 0.59, 48.32], [-0.59, 6.27, 46.64], [3.09, 0.59, 43.36], [-0.6, 6.27, 41.68], [3.09, 0.59, 40.0], [-0.59, 6.27, 36.76], [3.09, 0.6, 35.09], [-0.59, 6.28, 33.41], [-1.81, 4.85, 56.62], [-1.2, 3.08, 54.95], [-1.82, 4.85, 53.28], [-1.2, 3.08, 50.0], [-1.82, 4.85, 48.32], [-1.2, 3.08, 46.64], [-1.83, 4.85, 43.36], [-1.21, 3.07, 41.68], [-1.83, 4.85, 40.0], [-1.21, 3.08, 36.76], [-1.83, 4.86, 35.08], [-1.23, 3.08, 33.41], [0.65, 2.72, 56.62], [1.26, 0.95, 54.95], [0.64, 2.72, 53.28], [1.26, 0.94, 50.0], [0.64, 2.72, 48.32], [1.25, 0.95, 46.64], [0.63, 2.72, 43.36], [1.25, 0.94, 41.68], [0.63, 2.72, 40.0], [1.25, 0.95, 36.76], [0.63, 2.72, 35.07], [1.25, 0.94, 33.4], [4.34, 6.98, 56.62], [4.95, 5.21, 54.95], [4.33, 6.98, 53.28], [4.95, 5.21, 50.0], [4.33, 6.98, 48.32], [4.94, 5.21, 46.64], [4.32, 6.98, 43.36], [4.94, 5.2, 41.68], [4.32, 6.98, 40.0], [4.94, 5.21, 36.76], [4.32, 6.99, 35.08], [4.93, 5.21, 33.4], [3.72, 3.79, 56.62], [4.33, 2.01, 54.95], [3.72, 3.79, 53.28], [4.33, 2.01, 50.0], [3.72, 3.79, 48.32], [4.33, 2.01, 46.64], [3.71, 3.78, 43.36], [4.32, 2.01, 41.68], [3.71, 3.78, 40.0], [4.32, 2.01, 36.77], [3.71, 3.78, 35.09], [4.33, 2.01, 33.43], [6.18, 1.66, 56.62], [2.49, 7.34, 54.95], [6.18, 1.66, 53.28], [2.49, 7.34, 50.0], [6.17, 1.66, 48.32], [2.48, 7.34, 46.64], [6.17, 1.65, 43.36], [2.48, 7.33, 41.68], [6.17, 1.65, 40.0], [2.48, 7.34, 36.76], [6.17, 1.66, 35.1], [2.48, 7.35, 33.41]], "largest_force_eV_per_A": 0.036}, "notes_on_the_results": {"warnings": ["InAs's bare levels, and so the dipole, are those of its partly filled plane, and may be far from a real surface's. So may the line-up, where the crystals hardly bond.", "r²SCAN all but closes InAs's gap, so its edges are less sure."]}, "run_times": ["structure search with the learned potential PET-MAD and D3 (140 atoms): 183 s on 16 vCPUs (Intel Xeon).", "r²SCAN+rVV10 potentials and edges of a bulk crystal in our DFT code, 2 runs (2 to 6 atoms): 4 to 5 s each on 16 vCPUs (AMD EPYC).", "HSE06 band edges of a bulk crystal in our DFT code, 2 runs (2 to 6 atoms): 6 to 9 s each on 16 vCPUs (AMD EPYC).", "r²SCAN+rVV10 relaxation of a slab in our DFT code, 5 runs (56 to 140 atoms): 39 to 546 s each on 16 vCPUs (AMD EPYC, Intel Xeon).", "r²SCAN+rVV10 single point of a slab in our DFT code, 5 runs (56 to 140 atoms): 76 to 527 s each on 16 vCPUs (AMD EPYC, Intel Xeon)."]}